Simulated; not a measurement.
{"formula": "LiAc4PtO8", "space_group": "Cmmm", "property": "altermagnetism and spin splitting", "method": {"name": "r²SCAN", "program": "dft", "known_error": "Its classing of a given order agreed with a second analysis for all 137 antiferromagnets in our tests, so it is as sure as the calculated order and structure."}, "notes": ["The values leave out spin–orbit coupling.", "The remaining notes are on the crystal's structure and ground state.", "With spin–orbit coupling a gap in r²SCAN is usually too narrow, so it needn't be nearer the real one than the gap without.", "The magnetic orders were compared without spin–orbit coupling, which is strong on Pt, and can change which is lowest.", "r²SCAN can choose the wrong magnetic order, or give one to a crystal that really has none."], "caution": "The crystal's structure or ground state is in some doubt; see the notes after the results.", "values": {"is_altermagnet": false, "largest_spin_moment_within_a_sphere_μB": 0.37}, "structure": {"cell": {"a": 5.857, "b": 13.137, "c": 5.861}, "sites": [["Li", "2a", 0, 0, 0], ["Pt", "2c", 0.5, 0, 0.5], ["Ac", "4i", 0, 0.3524, 0], ["Ac", "4j", 0, 0.1488, 0.5], ["O", "8m", 0.25, 0.25, 0.2482], ["O", "8o", 0.2578, 0, 0.2583]], "relaxed_in": "r²SCAN", "starting_structure": "a guess, made by putting other elements into another crystal's structure, and relaxing or resizing it with learned potentials"}, "ground_state": {"method": "r²SCAN", "program": "dft", "energy_above_hull_meV_per_atom": 0, "magnetic_order": "antiferromagnetic"}, "notes_on_the_results": {"notes": ["In the calculated order, spins are opposed in all of the Pt–Pt pairs at 5.86 Å and in half at 7.19 Å. The real crystal's pattern can be another.", "It isn't an altermagnet, since a translation takes one spin's atoms to the other's, which makes the two spins' bands the same at every k-point. None of the orders that were searched is one.", "The remaining notes are on the crystal's structure and ground state.", "The ground state's band edges weren't searched for again with spin–orbit coupling, so its gap with that may be too wide.", "Without a U, the gap in r²SCAN of a compound with moments on an open d shell can be several times too narrow."]}}